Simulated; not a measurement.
{"property": "segregation of a dopant, solute or vacancy to a planar fault", "host": "Ta", "host_structure": "bcc", "fault": "coherent twin boundary on (1 1 2)", "guest": "Sc on a site of Ta", "series": ["Guests on sites of Ta at the coherent twin boundary on (1 1 2) in bcc Ta"], "definition": "A segregation energy is that of the cell with the guest at a site, less that with it at the reference, 8.8 Å from the fault's middle. A negative one means that the fault binds the guest. The crystal is mirrored across the boundary. As the clean fault relaxed, its two sides moved 0.5 Å sideways from the ideal structure's.", "method": "r²SCAN, with plane waves and PAW, in a fixed periodic cell of 156 sites, in which the faults lie 18 Å apart and the guest 9.3 Å from its images. The learned potential PET-MAD, which knows no charge, relaxed 15 starts, with the guest or its neighbours pushed off each site. r²SCAN relaxed every atom, from each ideal site, keeping each start's symmetry, with each grain's centre held sideways. The plane waves faded out smoothly about a cutoff of 330 eV, with Gaussian smearing of 0.2 eV, and energies are taken to zero width. It was relaxed on 4×4×1 k-points, and its energy is on 7×6×2 (generalised). The DFT code's search for lower electronic states ran on each final structure, on the coarser mesh, and included magnetic ones. PBEsol and RPBE repeated the main sites as single points on r²SCAN's structures, at 300 and 300 eV. The structures were scaled by 0.993 for PBEsol and 1.010 for RPBE, which brings the pure host to that functional's own volume. There is no spin–orbit coupling, and no vibration or temperature. Neighbours are listed out to 3.49 Å, or to 1.22 times the nearest one's distance if that is more.", "known_errors": "These segregation energies haven't been checked against measurements. Wider or longer cells, or denser k-meshes, moved the energies of ten substitutional solutes in nonmagnetic elemental metals by 0.005 eV (5%) on average, and at most by 0.02. Larger cells weren't tried in compounds. A search with three times the starts and no symmetry changed one of 13 cases drawn at random, none of them an interstitial, by over 0.01 eV. That was Ni in TiN, by 0.06, which can leave its site in several directions. A metal's expansion is an estimate, corrected by the finer mesh's stress and a guessed stiffness, and can differ by 0.05 Å from its relaxed structure's.", "doubts": ["Some of these results are doubtful; see the notes after them."], "segregation_energy_on_the_site_nearest_the_fault's_middle_eV": {"r2SCAN": -0.166, "PBEsol": -0.175, "RPBE": -0.161}, "agreement": "The methods agree on the sign. They span 0.014, or 8% of their mean size.", "sites": [{"height_ang": -0.67, "segregation_energy_eV": {"r2SCAN": -0.166, "PBEsol": -0.175, "RPBE": -0.161}, "r2SCAN": {"without_the_guest": {"neighbours_ang": "1 Ta at 2.810, 2 Ta at 2.856, 2 Ta at 2.862, 1 Ta at 2.909, 4 Ta at 3.054, 1 Ta at 3.258, 2 Ta at 3.385", "bader_charge_e": 0.02}, "neighbours_ang": "1 Ta at 2.879, 4 Ta at 2.916, 1 Ta at 2.949, 4 Ta at 3.083, 1 Ta at 3.251, 2 Ta at 3.375", "move_off_the_site_ang": 0.01, "bader_charge_e": 1.35, "segregation_on_the_coarser_mesh_eV": -0.164}}, {"height_ang": -2.08, "segregation_energy_eV": {"r2SCAN": -0.115, "PBEsol": -0.105, "RPBE": -0.096}, "r2SCAN": {"without_the_guest": {"neighbours_ang": "1 Ta at 2.810, 1 Ta at 2.824, 2 Ta at 2.843, 2 Ta at 2.856, 2 Ta at 2.862, 1 Ta at 3.281, 2 Ta at 3.289, 2 Ta at 3.385", "bader_charge_e": -0.04}, "neighbours_ang": "1 Ta at 2.879, 2 Ta at 2.897, 1 Ta at 2.907, 3 Ta at 2.924, 1 Ta at 2.946, 1 Ta at 3.259, 2 Ta at 3.283, 2 Ta at 3.379", "move_off_the_site_ang": 0.03, "bader_charge_e": 1.32, "segregation_on_the_coarser_mesh_eV": -0.108}}, {"height_ang": -3.38, "segregation_energy_eV": {"r2SCAN": -0.011}, "r2SCAN": {"without_the_guest": {"neighbours_ang": "2 Ta at 2.843, 3 Ta at 2.862, 2 Ta at 2.868, 1 Ta at 2.909, 1 Ta at 3.258, 2 Ta at 3.289, 2 Ta at 3.301, 1 Ta at 3.318", "bader_charge_e": 0.02}, "neighbours_ang": "2 Ta at 2.901, 1 Ta at 2.907, 1 Ta at 2.923, 2 Ta at 2.933, 1 Ta at 2.944, 1 Ta at 2.972, 3 Ta at 3.257, 2 Ta at 3.313, 1 Ta at 3.328", "move_off_the_site_ang": 0.02, "bader_charge_e": 1.35, "segregation_on_the_coarser_mesh_eV": -0.002}}, {"height_ang": -7.44, "segregation_energy_eV": {"r2SCAN": -0.032}, "r2SCAN": {"without_the_guest": {"neighbours_ang": "7 Ta at 2.862, 1 Ta at 2.866, 3 Ta at 3.302, 3 Ta at 3.309", "bader_charge_e": 0.0}, "neighbours_ang": "4 Ta at 2.926, 3 Ta at 2.930, 1 Ta at 2.944, 2 Ta at 3.289, 3 Ta at 3.310, 1 Ta at 3.315", "move_off_the_site_ang": 0.01, "bader_charge_e": 1.35, "segregation_on_the_coarser_mesh_eV": -0.03}}, {"height_ang": -8.79, "role": "the reference", "stands_at_eV": 0.0, "r2SCAN": {"without_the_guest": {"neighbours_ang": "8 Ta at 2.862, 6 Ta at 3.307", "bader_charge_e": 0.0}, "neighbours_ang": "6 Ta at 2.928, 2 Ta at 2.935, 6 Ta at 3.303", "move_off_the_site_ang": 0.0, "bader_charge_e": 1.35}}], "relaxation_volume_at_the_reference_from_the_cell's_pressure_r2SCAN_ang3": 3.6, "clean_fault_r2SCAN": {"energy_mJ_per_m2": 255, "expansion_along_the_normal_ang": 0.04, "volume_for_each_site_ang3": 18.09}, "perfect_crystal_r2SCAN": {"space_group": "Im-3m (229)", "unstrained_cell_to_which_the_indices_refer": {"a_ang": 3.305, "b_ang": 3.305, "c_ang": 3.305, "alpha": 90.0, "beta": 90.0, "gamma": 90.0}, "bulk_modulus_at_fixed_shape_and_sites_GPa": 200}, "structures_r2SCAN": {"about": "The atoms are those nearest the guest, in Å from it, with z along the fault's normal.", "cell_ang": [[0.0, -9.348, 0.0], [8.587, 4.674, 0.0], [0.0, 0.0, 35.15]], "at_a_height_of_-0.67_ang": ["Sc 0.000 0.000 0.000", "Ta -0.580 0.000 2.820", "Ta 2.915 0.000 0.039", "Ta -2.915 0.000 0.001", "Ta 0.883 -2.382 -1.432", "Ta 0.883 2.382 -1.432", "Ta -1.070 0.000 -2.748", "Ta 1.457 -2.355 1.355", "Ta -1.451 2.340 1.388", "Ta 1.457 2.355 1.355", "Ta -1.451 -2.340 1.388", "Ta 1.818 0.000 -2.695", "Ta -2.002 2.337 -1.386", "Ta -2.002 -2.337 -1.386", "Ta 2.297 0.000 2.781", "Ta -3.425 0.000 2.763", "Ta 3.720 -2.339 -1.386", "Ta 3.720 2.339 -1.386", "Ta -0.005 -4.674 0.011", "Ta -0.092 -2.343 -4.069", "Ta -0.092 2.343 -4.069", "Ta 0.378 -2.337 4.078", "Ta 0.378 2.337 4.078", "Ta -3.911 0.000 -2.706", "Ta -4.291 2.334 1.375", "Ta -4.291 -2.334 1.375"], "at_the_reference": ["Sc 0.000 0.000 0.000", "Ta 2.927 0.000 0.004", "Ta -2.927 0.000 -0.004", "Ta 0.974 -2.388 -1.385", "Ta -0.974 2.388 1.385", "Ta 0.974 2.388 -1.385", "Ta -0.974 -2.388 1.385", "Ta 0.972 0.000 2.770", "Ta -0.972 0.000 -2.770", "Ta 1.910 -2.329 1.354", "Ta -1.910 2.329 -1.354", "Ta 1.910 2.329 1.354", "Ta -1.910 -2.329 -1.354", "Ta 1.910 0.000 -2.699", "Ta -1.910 0.000 2.699", "Ta 0.000 -4.674 0.000", "Ta -3.820 2.339 1.352", "Ta 3.820 -2.339 -1.352", "Ta -3.820 -2.339 1.352", "Ta 3.820 2.339 -1.352", "Ta 3.817 0.000 2.707", "Ta -3.817 0.000 -2.707", "Ta 0.000 -2.341 4.065", "Ta 0.000 -2.341 -4.065", "Ta 0.000 2.341 4.065", "Ta 0.000 2.341 -4.065"]}, "notes_on_the_results": {"doubts": ["The two farthest sites differ by 0.032 eV, or 19% of the largest energy near the fault, so the reference is that uncertain."]}, "run_times": ["r²SCAN relaxation of the perfect crystal, in the DFT code (1 atoms): 18 s on 8 vCPUs (AMD EPYC).", "a search of a boundary's structures on the learned potential PET-MAD (26 atoms): 58 s on 16 vCPUs (AMD EPYC).", "r²SCAN relaxation of a fault, with single points of it and of the perfect crystal, in the DFT code, in which at least one calculation stopped for want of memory (26 atoms): 2,275 s on 16 vCPUs (AMD EPYC).", "a search of a guest's sites and forms on the learned potential PET-MAD (156 atoms): 29 s on 16 vCPUs (Intel Xeon).", "r²SCAN runs of the wide cell without a guest, in the DFT code, 2 runs (156 atoms): 586 to 1,662 s each on 16 vCPUs (AMD EPYC, Intel Xeon).", "r²SCAN relaxation and single point of a guest at one site, in the DFT code, 5 runs (156 atoms): 3,321 to 5,268 s each on 32 vCPUs (AMD EPYC 9755, Intel Xeon).", "PBEsol search for the perfect crystal's volume, in the DFT code (1 atoms): 7 s on 8 vCPUs (AMD EPYC).", "PBEsol single points on r²SCAN's structures, in the DFT code, 3 runs (156 atoms): 1,796 to 3,411 s each on 16 vCPUs (AMD EPYC, Intel Xeon 6975P-C, Intel Xeon Platinum 8488C).", "RPBE search for the perfect crystal's volume, in the DFT code (1 atoms): 6 s on 8 vCPUs (AMD EPYC).", "RPBE single points on r²SCAN's structures, in the DFT code, 3 runs (156 atoms): 1,498 to 2,943 s each on 16 vCPUs (AMD EPYC, Intel Xeon, Intel Xeon 6975P-C)."]}